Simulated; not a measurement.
{"series": "Local modes of C_O–Sc_Hf(+1) across hosts", "what_changes": "the host", "about": "These values are gathered from the members' own records, and the series may have further members that aren't given here. A pair of members is compared in the methods that have both. The methods disagree on it if two put it in opposite orders, each by more than any stated margin, and it's otherwise too close to tell if one is within that margin. Signs are counted likewise. A percentage is null where the mean size is within the margin. Agreement between methods doesn't show that they're right.", "quantities": [{"quantity": "the harmonic wavenumber of the highest local vibrational mode of the defect's light atoms and their neighbours, in cm⁻¹", "methods_and_checks": ["Plane-wave PAW DFT in VASP, by finite displacements, in cells of 64 to 224 sites. Each method relaxes the defect itself, on one fixed lattice. A mode counts as local only outside the host's phonon bands, so a defect with none may still vibrate faster than one whose mode lies in a gap between them. Another method's value is for the mode that is highest in r²SCAN, though it may not be that method's own highest. It's r²SCAN's value times their ratio, which may be from a smaller cell or fewer k-points. A small v is a vacancy. For modes of heavier atoms, r²SCAN passed a check against 45 measured lines in semiconductors, with none in an oxide. It found no mode for one. Its harmonic values of the rest were 2.0% off on average and 9% at worst, and its changes between defects in one host were 8% off, with the right sign in 269 of the 270 that were over 3%. HSE06 was about 2% off, and PBEsol and RPBE 3 to 4% too low."], "members": [{"member": "Hf₀.₅Zr₀.₅O₂ in hafnia's polar orthorhombic form, with Hf and Zr in alternate (001) planes", "note": "In r²SCAN it lies 24% above the host's phonon bands. The light atom with the largest share is C (60%), which is nearest to O at 1.43 Å and O at 1.56 Å. Its form may be metastable in r²SCAN. Its spin is undecided.", "r²SCAN": 971.0, "HSE06": 1003.0, "PBEsol": 977.0, "RPBE": 966.0}, {"member": "monoclinic HfO₂", "note": "In r²SCAN it lies 52% above the host's phonon bands. The light atom with the largest share is C (61%), which is nearest to O at 1.32 Å and Sc at 2.31 Å. Its spin is undecided.", "r²SCAN": 1244.0, "HSE06": 1319.0, "PBEsol": 1288.0, "RPBE": 1257.0}], "agreement": {"margin": 10.0, "all methods": {"on_each_member's_sign": {"agree": 2, "disagree": 0}, "on_each_pair's_order": {"agree": 1, "disagree": 0}}, "HSE06 against r²SCAN": {"on_each_member's_sign": {"agree": 2, "disagree": 0}, "on_each_pair's_order": {"agree": 1, "disagree": 0}, "mean_difference": 53.5, "mean_absolute_difference_as_percent_of_the_mean_size": 4.8, "mean_absolute_difference_in_changes_between_members_as_percent_of_their_mean_size": 15.8}, "PBEsol against r²SCAN": {"on_each_member's_sign": {"agree": 2, "disagree": 0}, "on_each_pair's_order": {"agree": 1, "disagree": 0}, "mean_difference": 25.0, "mean_absolute_difference_as_percent_of_the_mean_size": 2.3, "mean_absolute_difference_in_changes_between_members_as_percent_of_their_mean_size": 13.9}, "RPBE against r²SCAN": {"on_each_member's_sign": {"agree": 2, "disagree": 0}, "on_each_pair's_order": {"agree": 1, "disagree": 0}, "mean_difference": 4.0, "mean_absolute_difference_as_percent_of_the_mean_size": 0.8, "mean_absolute_difference_in_changes_between_members_as_percent_of_their_mean_size": 6.6}}}]}